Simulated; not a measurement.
{"series": "Paramagnetic pairs with N on a site of C in diamond, at the charge +1", "what_changes": "its partner (a small v is a vacancy)", "about": "These values are gathered from the members' own records, and the series may have further members that aren't given here. A pair of members is compared in the methods that have both. The methods disagree on it if two put it in opposite orders, each by more than any stated margin, and it's otherwise too close to tell if one is within that margin. Signs are counted likewise. A percentage is null where the mean size is within the margin. Agreement between methods doesn't show that they're right.", "quantities": [{"quantity": "the principal hyperfine coupling of ¹³C, for the shell and along the axis where it's largest in HSE06, in MHz", "methods_and_checks": ["These are calculated by DFT in VASP, in HSE06, a dielectric-dependent PBE0, r²SCAN and PBEsol, all at HSE06's static structure, with no spin–orbit coupling. Even in the hybrids, a small isotropic part can be off by tens of per cent or more for that reason, as each record's tests on radicals show. Each cell has one k-point. For the same spin density a coupling goes as 1/S. Against measured couplings, HSE06's median error in size was 7% for nuclei other than transition-metal guests' own, which passed our check, and 39% for those, which missed it: d³ and d⁵ ions were too small, and the d⁷ and d⁸ ions of Co, Ni and Cu too large."], "members": [{"member": "Al_C, S = 1/2", "note": "its own record has a further note; its spin is spread widely. The energy changes little in HSE06 as the spin is shared otherwise among its atoms, so a real centre may share it otherwise, or show an average.", "HSE06": 91.9}, {"member": "As_C, S = 1/2", "HSE06": 313.0, "DD-PBE0": 297.0, "r²SCAN": 360.0, "PBEsol": 246.0}, {"member": "Be_C, S = 1", "HSE06": 61.4, "DD-PBE0": 55.3, "r²SCAN": 55.7, "PBEsol": 40.3}, {"member": "H_i, S = 1/2", "HSE06": 210.0, "DD-PBE0": 198.0, "r²SCAN": 248.0, "PBEsol": 161.0}, {"member": "Mg_C, S = 1", "HSE06": 81.3, "DD-PBE0": 75.6, "r²SCAN": 85.7, "PBEsol": 59.6}, {"member": "N_C, S = 1/2", "HSE06": 17.0, "DD-PBE0": 16.9, "r²SCAN": 18.5, "PBEsol": 16.7}]}]}